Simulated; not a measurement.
{"reaction": "Rh(Me-amd)(CO)2 + H → Rh(CH3NC(CH2)NCH3)(CO)2 + H2", "what": "Abstraction in the gas: H takes H from C.", "abbreviations": {"Me-amd": "N,N'-dimethylacetamidinate, C4H9N2"}, "about": "One reaction of two uncharged molecules in the gas. The first is a precursor for atomic layer or chemical vapour deposition, a fragment of one or the product of its earlier exchanges, and the other a co-reactant, etchant, by-product or radical that it may meet. Such reactions run where doses overlap, and are only analogues of those on a surface. The reaction was listed by rule, so the same pair may react faster in another way, and its molecules may never have been made. Each is taken as a monomer, though some, such as BH3 and many of Al's, dimerise. Formulas show which atoms are joined, and no multiple bonds.", "method": {"program": "PySCF 2.15.1, in Gaussian basis sets with density fitting. Elements beyond Kr have scalar-relativistic core potentials, and lighter ones no relativity.", "search": "The learned potential OrbMol-v2 searched each molecule's shapes, conformers and spins. It sought the path from random guesses with the bonds half made, and by drawing the free molecules together, and followed each saddle down on both sides. Isomers of one complex are taken to interconvert freely.", "structures": "The lowest few forms of each molecule and the lowest path's saddles were relaxed in ωB97X-D3(BJ), in def2-TZVP with def2-SVP on C and H. So were that path's intermediates, and the reactants' complex and the deepest one where the potential binds them by over 34 kJ/mol, in one whole spin. That functional also gave the harmonic vibrations (by finite differences), the dipoles, the Mayer bond orders and the Hirshfeld charges, whose free atoms are spherical, spin-restricted Hartree–Fock ones.", "energies": "Single points on those structures in def2-TZVPD, with no counterpoise correction. ωB97M-V is the main method, and each molecule has the spin that is lowest in it. Open shells are unrestricted, and so is a singlet saddle, pair's complex or molecule with a partly filled d shell, where ωB97X-D3(BJ) finds that lower. Those states were tested for stability only in that functional, from which the others start. The d⁰ molecules of Cr, Ru and Os were tested too, unless a doubt says otherwise, but are taken as open shells only where all four functionals prefer that by 8 kJ/mol or more, since exact exchange favours it. Other singlet molecules are restricted and untested. r²SCAN has no exact exchange, and usually puts barriers too low. Spin–orbit coupling is left out, but for the levels of free O, OH and halogen atoms, which are from separate first-order PBE0 runs in our DFT code.", "thermal_terms": "Ideal gases at 1 bar, of rigid rotors with unscaled harmonic vibrations, each in one conformer. The entropy of modes under about 100 cm⁻¹ is damped by Grimme's formula. All the methods share these terms.", "rates": "Transition-state theory from the free reactants over each saddle, with Eckart's tunnelling. That is in series with their meeting, as hard spheres 5 Å across, and with the products' parting, by detailed balance with such a meeting (or for a single product, with its falling apart at kT/h). They're forward rates, in the limit of high pressure, with any complex in a steady state. An error of 10 kJ/mol changes one eightfold at 300 °C. The shared entropies' error can be tenfold too, and isn't in the spread."}, "known_errors": ["Against measurements on small molecules, ωB97M-V missed three of our five marks. Its reaction enthalpies are off by 7 kJ/mol on average (8%) in 27 cases with no transition metal, which passed, and by 20 (24%) in 14 with one, which missed. Its 16 rates of abstraction are off threefold on average, which passed. Its 12 other rates are off twentyfold, and their changes between like cases by 106%, which missed. The worst are its only two of transition metals: Ti(NMe2)4 with NH3 is ten million times too slow, for no known reason, and Fe(CO)4 with H2, which changes spin, 20,000 times too fast. Its 20 activation energies are off by 7 kJ/mol (42%), which missed. In that order CCSD(T), which lacks that Ti case, is off by 6%, 16%, elevenfold, eightfold and 21%. Four more cases have no calculated rate. Nearly all the rates are of silanes and germanes, and none is of Mo, W, Ru, Rh or Ir, nor of an exchange between centres, a silylation, an addition to an oxo or a transfer of O.", "In 47 random cases with a rate, most of them small, a separate search from other random starts gave one over ten times higher in 1 (2%), by 300,000 times, and over ten times lower in 2.", "DFT refines only the potential's lowest saddle for a stage, unless that fails. "], "molecules": {"Rh(Me-amd)(CO)2": {"spin": "singlet", "reacting_bonds": ["C–H 1.10 Å, order 0.94"], "charges_e": ["Rh +0.22", "C -0.10"], "dipole_D": 3.68, "symmetry_number": 1}, "H": {"spin": "doublet", "dipole_D": 0.0, "symmetry_number": 1}, "Rh(CH3NC(CH2)NCH3)(CO)2": {"spin": "doublet", "charges_e": ["Rh +0.22"], "dipole_D": 3.53, "symmetry_number": 1}, "H2": {"spin": "singlet", "reacting_bonds": ["H–H 0.76 Å, order 1.00"], "dipole_D": 0.0, "symmetry_number": 2}}, "reaction_enthalpy_at_298_K_kJ_mol": {"ωB97M-V": -26.7, "PW6B95-D3(BJ)": -34.6, "PBE0-D3(BJ)": -27.6, "r²SCAN-D4": -51.0, "range": "24.3 kJ/mol, 69% of their mean size", "signs": "agree"}, "of_which_zero_point_kJ_mol": -9.3, "reaction_entropy_at_298_K_J_mol_K": 14.0, "ωB97M-V_reaction_free_energy_at_1_bar_kJ_mol": {"100 °C": -32.3, "200 °C": -34.5, "300 °C": -36.9, "400 °C": -39.4}, "paths": [{"whole_spin": "doublet", "tries": 208, "path": "The lowest found. A lower one may exist.", "stages": [{"saddle_between": "the reactants' complex and the products' complex, by descents on the potential, whose saddle is like this one", "imaginary_mode_cm-1": "1500i", "enthalpy_over_the_free_reactants_at_298_K_kJ_mol": {"ωB97M-V": 32.2, "PW6B95-D3(BJ)": 22.0, "PBE0-D3(BJ)": 18.0, "r²SCAN-D4": 0.0, "range": "32.2 kJ/mol, 178% of their mean size", "signs": "too near zero to tell"}, "of_which_zero_point_kJ_mol": -6.5, "entropy_at_298_K_J_mol_K": -101.1, "parting": ["C–H 1.34 Å, order 0.49"], "forming": ["H–H 0.95 Å, order 0.51"], "charge_on_the_first_reactants_atoms_e": 0.0, "spin_on_them": 0.56, "structure_Å": "Rh 0.00 0.00 0.00; C -0.17 -3.19 -0.64; H 0.50 -3.99 -1.01; H -0.93 -3.02 -1.42; H -0.70 -3.58 0.25; N 0.54 -1.96 -0.40; C 1.53 -1.87 0.48; C 2.13 -3.02 1.19; H 3.12 -2.85 1.62; H 2.03 -3.99 0.69; H 1.37 -3.19 2.28; N 1.85 -0.60 0.71; C 2.72 -0.20 1.79; H 2.33 -0.47 2.79; H 3.73 -0.64 1.69; H 2.85 0.90 1.77; C -1.70 0.09 -0.78; O -2.73 0.10 -1.25; C -0.08 1.77 0.59; O -0.10 2.85 0.98; H 0.83 -3.31 3.05"}], "lowest_complexes_found": [{"what": "the reactants' complex", "enthalpy_over_the_free_reactants_at_298_K_kJ_mol": {"ωB97M-V": -108.2, "PW6B95-D3(BJ)": -103.7, "PBE0-D3(BJ)": -107.3, "r²SCAN-D4": -122.6, "range": "18.9 kJ/mol, 17% of their mean size", "signs": "agree"}, "entropy_at_298_K_J_mol_K": -99.9, "parting": ["C–H 1.10 Å, order 0.94"], "forming": ["H–H 3.94 Å, order 0.00"], "other_bonds_between_the_two": ["Rh–H 1.63 Å, order 0.86"], "charge_on_the_first_reactants_atoms_e": 0.12, "spin_on_them": 0.81}]}], "rates": {"°C": [100, 200, 300, 400], "log10_rate_constant_cm3_per_molecule_and_s": {"ωB97M-V": [-15.5, -14.6, -14.0, -13.5], "PW6B95-D3(BJ)": [-14.1, -13.5, -13.1, -12.7], "PBE0-D3(BJ)": [-13.6, -13.1, -12.7, -12.4], "r²SCAN-D4": [-11.4, -11.3, -11.2, -11.1], "range": [4.1, 3.3, 2.8, 2.4]}, "ωB97M-V_log10_chance_per_collision": [-6.8, -6.0, -5.4, -5.0], "ωB97M-V_limited_at_300_°C_by": "a saddle", "ωB97M-V_tunnelling_factor_at_the_highest_saddle": [4.9, 2.6, 1.9, 1.6]}, "run_times": ["search over shapes, conformers and spins, with the learned potential OrbMol-v2, 3 runs (2 to 20 atoms): 12 to 133 s each on 4 vCPUs (AMD EPYC, Intel Xeon).", "ωB97X-D3(BJ) relaxations and vibrations, and single points in four functionals, in PySCF (20 atoms): 1,319 s on 16 vCPUs (AMD EPYC).", "ωB97X-D3(BJ) relaxations and vibrations, and single points in four functionals, in PySCF, 2 runs (1 to 2 atoms): 3 to 8 s each on 4 vCPUs (AMD EPYC).", "ωB97X-D3(BJ) relaxations and vibrations, and single points in four functionals, in PySCF (19 atoms): 3,974 s on 8 vCPUs (AMD EPYC).", "search for a reaction's path, with the learned potential OrbMol-v2, 2 runs (21 atoms): 619 to 850 s each on 16 vCPUs (AMD EPYC).", "ωB97X-D3(BJ) saddle search and vibrations, and single points in four functionals, in PySCF (21 atoms): 2,430 s on 16 vCPUs (AMD EPYC).", "ωB97X-D3(BJ) relaxation of a complex, its vibrations, and single points in four functionals, in PySCF (21 atoms): 2,255 s on 16 vCPUs (AMD EPYC)."]}